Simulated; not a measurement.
{"formula": "Sc2ZrIr9", "space_group": "P4/mmm", "property": "Bader charges", "method": {"name": "r²SCAN, with Bader's analysis of the density", "program": "our DFT code", "known_error": "In our tests on over 100 crystals, our DFT code's and VASP's mean charges of an element differed by 0.01 e in the median, and by about 0.3 e at most, in perchlorates, where our DFT code's match a calculation with all the electrons."}, "notes": ["Sites are numbered by element in the order of the structure's list, and are given only where an element's atoms differ by 0.05 e or more.", "A Bader charge is not an oxidation state: in a salt it's usually smaller, and in an alloy it also counts how the atoms share the space.", "Our own script averages the atoms' charges, and gives any maximum of the density on a bond between two like atoms of a non-metal or metalloid to those atoms.", "Electrons between the atoms, as in an electride, count as an atom's unless the density has a maximum there.", "The values leave out spin–orbit coupling."], "structure": {"cell": {"a": 3.935, "c": 11.768}, "sites": [["Sc", "2g", 0, 0, 0.3347], ["Zr", "1a", 0, 0, 0], ["Ir", "1c", 0.5, 0.5, 0], ["Ir", "2e", 0, 0.5, 0.5], ["Ir", "2h", 0.5, 0.5, 0.3338], ["Ir", "4i", 0, 0.5, 0.1682]], "relaxed_in": "r²SCAN", "starting_structure": "a guess, made by putting other elements into another crystal's structure, and relaxing or resizing it with learned potentials"}, "values": {"mean_charges_e": {"Sc": 1.64, "Zr": 1.86, "Ir": -0.57}, "charges_of_unlike_sites_e": {"Ir1": -0.61, "Ir2": -0.56, "Ir3": -0.55, "Ir4": -0.58}, "mean_basin_volumes_Å3": {"Sc": 8.7, "Zr": 10.8, "Ir": 17.1}}, "ground_state": {"method": "r²SCAN", "program": "our DFT code", "energy_above_hull_meV_per_atom": 10, "magnetic_order": "none"}, "run_times": {"this_property": ["Our DFT code, r²SCAN single point with Bader charges (12 atoms, 486 k-points): 28 s on 4 vCPUs (AMD EPYC)."]}}